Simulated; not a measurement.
{"material": "P6₃/mmc Zr(0001) on P-3m1 SrMg₂As₂(0001)", "family": "metals on semiconductors and insulators", "design": {"substrate": "SrMg2As2", "film": "Zr", "fit": 1}, "method": "One abrupt interface between two stoichiometric slabs in vacuum, at 0 K, with the film strained to the substrate. Indices are on the axes of each space group's standard setting. Each crystal was relaxed beforehand in r²SCAN+rVV10 in VASP. The learned potential PET-MAD ranked its faces and endings, and with D3 chose the arrangement, and but for magnetic metals and some other magnets set the film's thinning and inner displacements and each slab's far face, which DFT holds as they are. r²SCAN+rVV10 in our DFT code (PAW, 480 eV, dipole correction) relaxed up to 6 Å on each side of the interface, and the same atoms of each slab alone, for up to three pairs of endings. The values are those of the pair with the highest work of separation less the cost of its two cuts, which is the potential's less what the bare slabs gain in DFT. Band edges are those of the unstrained bulk crystals in HSE06, plus any spin–orbit shift from r²SCAN in VASP, lined up by the atoms' potentials in each slab's middle, and followed to the interface along any field there.", "check_against_measurements": {"summary": "The barriers were compared with published measurements on 249 pairs, whatever face was measured and with a pair's two barriers related by its measured gap, and were 0.45 eV off for electrons and 0.53 for holes (root mean square), with the largest misses on wide gaps. Their differences between two substrates under one metal beat predicting none, though for electrons only narrowly without the gaps of over 5 eV, but those between two metals on one substrate didn't: they were 0.44 eV off against 0.38, though 70% of those measured at 0.2 eV or more had the right sign. The works were compared with those of 62 pairs, mostly from liquid drops on ceramics or glass and then raised by 28% (the median by which the solid metals' calculated surface energies exceed their liquids' measured surface tensions), and were 0.76 J/m² too high on average, most of all on nitrides, SiC and diamond, and their differences were worse than predicting none (1.04 against 0.54 J/m²). The dipole is unchecked. Where two metals' barriers were calculated to differ by 0.65 eV or more, the measured difference was typically a third of that, so a ranking of metals is the calculation's, and may not hold in real contacts. The 25 electron barriers that were calculated at 0.6 eV or less, with 1.5 eV or more for holes, were 0.5 eV too low on average. About a fifth of the library was added after this comparison: most of its magnets, ordered alloys and semimetals, every crystal of over 24 atoms, and those with Pr, Nd or a noble gas. Eleven electron barriers with those metals, seven of them Cr's, were then 0.77 eV off, or 0.43 without Cr on BN, which was 2.2 eV too low. Three more were stopped unfinished.", "properties": {"electron barrier": {"bar": "missed, with an error in a change of substrate of 0.63 eV, against a bar of 0.40 and 1.31 for predicting no change", "least_change_taken_as_resolved": "0.65 eV"}, "hole barrier": {"bar": "missed, with an error in a change of substrate of 0.80 eV, against a bar of 0.40 and 1.71 for predicting no change", "least_change_taken_as_resolved": "0.8 eV"}}, "failed": {"a barrier's change between two metals on one substrate": "an error of 0.44 eV, against a bar of 0.40 and 0.38 for predicting no change", "work of separation": "an error in a change of 1.04 J/m², against a bar of 0.45 and 0.54 for predicting no change"}}, "known_limit": "Against measurements of liquid metals on crystals with a gap, this method's works of separation did worse than predicting no change. They are those of ideal, clean faces, and can be many times the measured ones, above all on diamond, SiC and nitrides.", "warnings": ["Nothing tests how far the two crystals would react in time, or whether this interface could be grown. Other faces, endings or oxygen contents can give very different values."], "caution": "Some of these results are doubtful; see the notes after them.", "substrate": {"formula": "SrMg2As2", "space_group": "P-3m1", "lattice_lengths_A": [4.402, 4.402, 7.389], "face": "(0001)", "cells_in_the_ending": 1, "outer_planes_before_relaxing": "Mg, As at 0.8 Å, Sr at 2.7 Å", "on_the_relaxed_bare_face": "each element's outermost atom lies at a depth of 0.0 Å for Mg, 0.6 Å for As and 2.6 Å for Sr", "hse06_gap_eV": 1.86, "r2scan_rvv10_gap_without_spin_orbit_coupling_eV": 1.7, "spin_orbit_coupling_included": true, "bare_ionisation_energy_eV": 4.18, "bare_electron_affinity_eV": 2.33}, "film": {"formula": "Zr", "space_group": "P6_3/mmc", "lattice_lengths_A": [3.236, 3.236, 5.14], "face": "(0001)", "cells_in_the_ending": 1, "outer_planes_before_relaxing": "Zr, Zr at 2.6 Å", "note": "The lattice lengths are the unstrained crystal's, and the bare levels the strained film's.", "bare_work_function_eV": 4.39}, "fit": "13 cells of Zr(0001) on 7 of SrMg₂As₂(0001), with [52-70] along [5-4-10], in 117.5 Å² and 170 atoms; the film is strained by −0.2% and −0.2% in the plane and +0.2% along its normal", "values": {"electron_barrier_eV": 0.09, "hole_barrier_eV": 1.77, "work_of_separation_J_per_m2": 1.59, "shortest_distance_across_A": 2.88, "interface_dipole_eV": 1.97}, "standard_errors": {"electron_barrier_eV": 0.2, "hole_barrier_eV": 0.2, "interface_dipole_eV": 0.2}, "definitions": {"electron_barrier_eV": "The substrate's conduction edge less the Fermi level.", "hole_barrier_eV": "The Fermi level less the substrate's valence edge.", "work_of_separation_J_per_m2": "The energy to part the interface into two relaxed slabs, with the film still strained.", "shortest_distance_across_A": "The shortest distance between an atom of the substrate and one of the film.", "interface_dipole_eV": "How far joining raises the film's levels against the substrate's, from where a common vacuum level puts them.", "standard_errors": "Rough allowances for tied endings, a field in a slab, charge in r²SCAN's bands or a semimetal's gap on the k-mesh. They aren't statistical, and leave out the method's own error."}, "search": ["the learned potential PET-MAD, with D3's dispersion, relaxed 32 placings, and has a work of separation of 1.74 J/m² for this one", "SrMg₂As₂ ends, before relaxing and in one cell of its face, in Mg, As at 0.8 Å, Sr at 2.7 Å", "Zr ends, before relaxing and in one cell of its face, in Zr, Zr at 2.6 Å"], "other_endings": [], "bonding": "shortest distance across 2.88 Å (Zr–Mg, the film's atom first); contacts within 1.17 times their covalent radii and 0.7 Å of both atoms' shortest: Zr–Mg 23.0 per nm² at 2.88–3.57 Å, Zr–As 16.2 per nm² at 2.95–3.37 Å", "structure": {"cell_A": [[-2.201, 11.437, 0.0], [-8.804, -7.624, 0.0], [0.0, 0.0, 46.08]], "symbols": "Mg As Sr As Mg Mg As Sr As Mg Mg As Sr As Mg Mg As Sr As Mg Mg As Sr As Mg Mg As Sr As Mg Mg As Sr As Mg Mg As Sr As Mg Mg As Sr As Mg Mg As Sr As Mg Mg As Sr As Mg Mg As Sr As Mg Mg As Sr As Mg Mg As Sr As Mg Mg As Sr As Mg Mg As Sr As Mg Mg As Sr As Mg Mg As Sr As Mg Mg As Sr As Mg Mg As Sr As Mg Mg As Sr As Mg Zr Zr Zr Zr Zr Zr Zr Zr Zr Zr Zr Zr Zr Zr Zr Zr Zr Zr Zr Zr Zr Zr Zr Zr Zr Zr Zr Zr Zr Zr Zr Zr Zr Zr Zr Zr Zr Zr Zr Zr Zr Zr Zr Zr Zr Zr Zr Zr Zr Zr Zr Zr Zr Zr Zr Zr Zr Zr Zr Zr Zr Zr Zr Zr Zr", "substrate_atoms": 105, "positions_from_the_learned_potential_A": [[-4.41, -2.54, 6.85], [-6.61, -1.27, 7.43], [-6.6, -3.81, 9.45], [-4.4, -2.54, 11.36], [-6.6, -1.27, 12.17], [-4.4, -2.54, 14.07], [-6.6, -1.27, 14.88], [-6.6, -3.81, 16.81], [-4.4, -2.54, 18.75], [-6.6, -1.27, 19.56], [-4.4, -2.54, 21.46], [-6.59, -1.23, 22.27], [-6.6, -3.69, 23.99], [-4.45, -2.38, 26.29], [-6.78, -1.24, 26.74], [-6.61, 1.27, 6.85], [-8.81, 2.54, 7.43], [-8.8, 0.0, 9.45], [-6.6, 1.27, 11.36], [-8.8, 2.54, 12.17], [-6.6, 1.27, 14.07], [-8.8, 2.54, 14.88], [-8.8, 0.0, 16.81], [-6.6, 1.27, 18.75], [-8.8, 2.54, 19.56], [-6.6, 1.27, 21.46], [-8.77, 2.55, 22.33], [-8.92, -0.05, 23.99], [-5.97, 1.41, 26.79], [-8.65, 1.72, 26.88], [-2.21, 1.27, 6.85], [-4.4, 2.54, 7.43], [-4.4, 0.0, 9.45], [-2.2, 1.27, 11.36], [-4.4, 2.54, 12.17], [-2.2, 1.27, 14.07], [-4.4, 2.54, 14.88], [-4.4, 0.0, 16.81], [-2.2, 1.27, 18.75], [-4.4, 2.54, 19.56], [-2.2, 1.27, 21.46], [-4.43, 2.56, 22.33], [-4.44, 0.12, 24.21], [-2.05, 1.22, 26.28], [-3.76, 3.09, 26.88], [-4.41, 5.09, 6.85], [-6.61, 6.36, 7.43], [-6.6, 3.82, 9.45], [-4.4, 5.08, 11.36], [-6.6, 6.35, 12.17], [-4.4, 5.08, 14.07], [-6.6, 6.35, 14.88], [-6.6, 3.81, 16.81], [-4.4, 5.08, 18.75], [-6.6, 6.35, 19.56], [-4.4, 5.08, 21.46], [-6.62, 6.32, 22.33], [-6.61, 3.81, 24.46], [-4.85, 5.55, 26.8], [-7.41, 6.64, 26.88], [-8.81, 5.09, 6.85], [-8.81, -5.08, 7.43], [-8.8, -7.62, 9.45], [-8.8, 5.08, 11.36], [-8.8, -5.08, 12.17], [-8.8, 5.08, 14.07], [-8.8, -5.08, 14.88], [0.0, 0.0, 16.81], [-8.8, 5.08, 18.75], [-8.8, -5.08, 19.56], [-8.8, 5.08, 21.46], [-8.78, -5.11, 22.27], [-10.89, 3.77, 24.21], [-9.0, 4.46, 26.8], [-8.7, -4.96, 26.73], [-8.81, -2.54, 6.85], [-2.2, 6.36, 7.43], [-2.2, 3.82, 9.45], [-8.8, -2.54, 11.36], [-2.2, 6.35, 12.17], [-8.8, -2.54, 14.07], [-2.2, 6.35, 14.88], [-2.2, 3.81, 16.81], [-8.8, -2.54, 18.75], [-2.2, 6.35, 19.56], [-8.8, -2.54, 21.46], [-2.24, 6.34, 22.27], [-2.11, 3.74, 23.98], [-8.81, -2.55, 25.74], [-2.15, 6.18, 26.73], [-2.21, 8.9, 6.85], [-2.2, -1.27, 7.43], [-4.4, 7.63, 9.45], [-2.2, 8.9, 11.36], [-2.2, -1.27, 12.17], [-2.2, 8.9, 14.07], [-2.2, -1.27, 14.88], [-4.4, 7.62, 16.81], [-2.2, 8.9, 18.75], [-2.2, -1.27, 19.56], [-2.2, 8.9, 21.46], [-2.2, -1.27, 22.39], [-4.5, 7.53, 24.21], [-2.33, 8.77, 26.29], [-2.2, -1.28, 26.23], [-7.46, -5.49, 39.23], [-7.28, -3.63, 36.8], [-7.46, -5.48, 34.19], [-7.28, -3.49, 31.63], [-7.3, -5.37, 29.26], [-8.31, 3.01, 39.23], [-8.13, 4.88, 36.8], [-8.3, 3.02, 34.19], [-8.1, 4.96, 31.77], [-8.3, 3.18, 29.33], [-6.44, 5.65, 39.23], [-6.27, 7.52, 36.8], [-6.44, 5.66, 34.19], [-6.23, 7.61, 31.57], [-6.32, 5.57, 29.32], [-6.95, 0.08, 39.23], [-6.77, 1.95, 36.8], [-6.95, 0.09, 34.19], [-6.85, 1.95, 31.77], [-7.12, 0.19, 29.26], [-5.09, 2.72, 39.23], [-4.91, 4.58, 36.8], [-5.08, 2.73, 34.19], [-4.88, 4.53, 31.77], [-5.23, 2.67, 29.32], [-3.23, 5.36, 39.23], [-3.05, 7.22, 36.8], [-3.22, 5.37, 34.19], [-3.16, 7.26, 31.56], [-3.22, 5.18, 29.26], [-5.6, -2.85, 39.23], [-5.42, -0.99, 36.8], [-5.59, -2.84, 34.19], [-5.35, -0.91, 31.57], [-5.53, -2.76, 29.11], [-3.74, -0.21, 39.23], [-3.56, 1.65, 36.8], [-3.73, -0.2, 34.19], [-3.51, 1.57, 31.57], [-3.92, -0.09, 28.46], [-1.87, 2.42, 39.23], [-1.7, 4.29, 36.8], [-1.87, 2.44, 34.19], [-1.61, 4.22, 31.63], [-1.84, 2.34, 29.11], [-8.81, -2.56, 39.23], [-8.64, -0.69, 36.8], [-8.81, -2.55, 34.19], [-8.76, -0.73, 31.63], [-8.81, -2.55, 28.76], [-4.58, 8.29, 39.23], [-2.2, -1.28, 36.8], [-4.58, 8.3, 34.19], [-2.21, -1.27, 30.98], [-4.59, 8.09, 28.47], [-2.72, 10.93, 39.23], [-0.34, 1.36, 36.8], [-2.71, 10.94, 34.19], [-0.32, 1.25, 31.56], [-2.53, 11.04, 28.47], [-10.17, 0.37, 39.23], [-9.99, 2.24, 36.8], [-10.16, 0.38, 34.19], [-10.1, 2.24, 31.58], [-10.27, 0.4, 29.1]], "relaxed_positions_A": [[-4.41, -2.54, 6.85], [-6.61, -1.27, 7.43], [-6.6, -3.81, 9.45], [-4.4, -2.54, 11.36], [-6.6, -1.27, 12.17], [-4.4, -2.54, 14.07], [-6.6, -1.27, 14.88], [-6.6, -3.81, 16.81], [-4.4, -2.54, 18.75], [-6.6, -1.27, 19.56], [-4.4, -2.54, 21.46], [-6.59, -1.23, 22.24], [-6.59, -3.69, 24.04], [-4.47, -2.39, 26.25], [-6.78, -1.2, 26.74], [-6.61, 1.27, 6.85], [-8.81, 2.54, 7.43], [-8.8, 0.0, 9.45], [-6.6, 1.27, 11.36], [-8.8, 2.54, 12.17], [-6.6, 1.27, 14.07], [-8.8, 2.54, 14.88], [-8.8, 0.0, 16.81], [-6.6, 1.27, 18.75], [-8.8, 2.54, 19.56], [-6.6, 1.27, 21.46], [-8.77, 2.55, 22.29], [-8.92, -0.05, 24.04], [-5.96, 1.4, 26.79], [-8.64, 1.74, 26.9], [-2.21, 1.27, 6.85], [-4.4, 2.54, 7.43], [-4.4, 0.0, 9.45], [-2.2, 1.27, 11.36], [-4.4, 2.54, 12.17], [-2.2, 1.27, 14.07], [-4.4, 2.54, 14.88], [-4.4, 0.0, 16.81], [-2.2, 1.27, 18.75], [-4.4, 2.54, 19.56], [-2.2, 1.27, 21.46], [-4.42, 2.56, 22.29], [-4.39, 0.11, 24.25], [-2.05, 1.24, 26.25], [-3.78, 3.08, 26.9], [-4.41, 5.09, 6.85], [-6.61, 6.36, 7.43], [-6.6, 3.82, 9.45], [-4.4, 5.08, 11.36], [-6.6, 6.35, 12.17], [-4.4, 5.08, 14.07], [-6.6, 6.35, 14.88], [-6.6, 3.81, 16.81], [-4.4, 5.08, 18.75], [-6.6, 6.35, 19.56], [-4.4, 5.08, 21.46], [-6.61, 6.32, 22.3], [-6.6, 3.81, 24.58], [-4.83, 5.57, 26.79], [-7.38, 6.6, 26.91], [-8.81, 5.09, 6.85], [-8.81, -5.08, 7.43], [-8.8, -7.62, 9.45], [-8.8, 5.08, 11.36], [-8.8, -5.08, 12.17], [-8.8, 5.08, 14.07], [-8.8, -5.08, 14.88], [0.0, 0.0, 16.81], [-8.8, 5.08, 18.75], [-8.8, -5.08, 19.56], [-8.8, 5.08, 21.46], [-8.78, -5.11, 22.24], [-10.92, 3.74, 24.25], [-9.02, 4.46, 26.76], [-8.68, -4.97, 26.74], [-8.81, -2.54, 6.85], [-2.2, 6.36, 7.43], [-2.2, 3.82, 9.45], [-8.8, -2.54, 11.36], [-2.2, 6.35, 12.17], [-8.8, -2.54, 14.07], [-2.2, 6.35, 14.88], [-2.2, 3.81, 16.81], [-8.8, -2.54, 18.75], [-2.2, 6.35, 19.56], [-8.8, -2.54, 21.46], [-2.24, 6.34, 22.24], [-2.1, 3.74, 24.04], [-8.81, -2.54, 25.76], [-2.17, 6.18, 26.74], [-2.21, 8.9, 6.85], [-2.2, -1.27, 7.43], [-4.4, 7.63, 9.45], [-2.2, 8.9, 11.36], [-2.2, -1.27, 12.17], [-2.2, 8.9, 14.07], [-2.2, -1.27, 14.88], [-4.4, 7.62, 16.81], [-2.2, 8.9, 18.75], [-2.2, -1.27, 19.56], [-2.2, 8.9, 21.46], [-2.2, -1.27, 22.3], [-4.51, 7.57, 24.25], [-2.3, 8.78, 26.24], [-2.21, -1.28, 26.45], [-7.47, -5.48, 39.22], [-7.29, -3.62, 36.8], [-7.46, -5.47, 34.19], [-7.25, -3.45, 31.61], [-7.24, -5.34, 29.28], [-8.31, 3.02, 39.22], [-8.14, 4.89, 36.8], [-8.31, 3.03, 34.19], [-8.09, 4.97, 31.78], [-8.29, 3.22, 29.35], [-6.45, 5.66, 39.22], [-6.27, 7.53, 36.8], [-6.45, 5.67, 34.19], [-6.25, 7.65, 31.56], [-6.28, 5.58, 29.37], [-6.96, 0.09, 39.22], [-6.78, 1.96, 36.8], [-6.95, 0.1, 34.19], [-6.87, 1.94, 31.76], [-7.17, 0.2, 29.3], [-5.1, 2.73, 39.22], [-4.92, 4.59, 36.8], [-5.09, 2.74, 34.19], [-4.84, 4.52, 31.77], [-5.23, 2.66, 29.36], [-3.23, 5.37, 39.22], [-3.06, 7.23, 36.8], [-3.23, 5.38, 34.19], [-3.19, 7.27, 31.52], [-3.19, 5.14, 29.29], [-5.61, -2.84, 39.22], [-5.43, -0.98, 36.8], [-5.6, -2.83, 34.19], [-5.33, -0.87, 31.52], [-5.55, -2.73, 29.08], [-3.74, -0.2, 39.22], [-3.57, 1.66, 36.8], [-3.74, -0.19, 34.19], [-3.46, 1.58, 31.57], [-3.98, -0.03, 28.55], [-1.88, 2.43, 39.22], [-1.7, 4.3, 36.8], [-1.88, 2.45, 34.19], [-1.55, 4.18, 31.61], [-1.81, 2.35, 29.09], [-8.82, -2.55, 39.22], [-8.64, -0.68, 36.8], [-8.82, -2.54, 34.19], [-8.81, -0.76, 31.61], [-8.81, -2.55, 28.75], [-4.59, 8.3, 39.22], [-2.21, -1.27, 36.8], [-4.58, 8.31, 34.19], [-2.2, -1.25, 31.07], [-4.62, 8.03, 28.58], [-2.73, 10.94, 39.22], [-0.35, 1.37, 36.8], [-2.72, 10.95, 34.19], [-0.28, 1.24, 31.5], [-2.44, 11.06, 28.54], [-10.18, 0.38, 39.22], [-10.0, 2.25, 36.8], [-10.17, 0.39, 34.19], [-10.09, 2.2, 31.57], [-10.26, 0.39, 29.09]], "largest_force_eV_per_A": 0.035}, "notes_on_the_results": {"warnings": ["The Fermi level has reached r²SCAN's own conduction band, whose carriers hold it back, so the barriers are less sure. The edges are read just behind the relaxed atoms."]}, "run_times": ["structure search with the learned potential PET-MAD and D3 (170 atoms): 175 s on 16 vCPUs (AMD EPYC).", "r²SCAN+rVV10 potentials and edges of a bulk crystal in our DFT code (5 atoms): 5 s on 16 vCPUs (AMD EPYC).", "HSE06 band edges of a bulk crystal in our DFT code (5 atoms): 12 s on 16 vCPUs (AMD EPYC).", "r²SCAN+rVV10 relaxation of a slab in our DFT code, 3 runs (65 to 170 atoms): 99 to 959 s each on 16 vCPUs (Intel Xeon).", "r²SCAN+rVV10 single point of a slab in our DFT code (170 atoms): 938 s on 60 vCPUs (Intel Xeon).", "r²SCAN+rVV10 single point of a slab in our DFT code, 2 runs (65 to 105 atoms): 144 to 562 s each on 16 vCPUs (Intel Xeon)."]}